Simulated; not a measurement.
{"formula": "Y2CP", "space_group": "P1", "property": "orbital make-up of the electronic states", "method": {"name": "r²SCAN, with Löwdin's projections of the states", "program": "our DFT code", "known_error": "In our tests on 61 crystals, our DFT code and VASP agreed within 0.05 eV on a centre and 1 point on a share nine times in ten, but another choice of orbitals often changes a share by 10 to 60% of itself, and typically moves a centre by 0.1 eV, or by 0.3 for an early metal's d and 0.7 for a metal's p."}, "notes": ["Our DFT code projects the states on free atoms' orbitals, made orthogonal by Löwdin's method, and our own script averages over energy, so counts and shares are approximate.", "A shell's centre is the mean energy of the middle 80% of its filled states, over all its element's atoms, and its marks are the means around their 10% and 90% points. Its count includes its share of the bonds, so a formally empty shell has one too.", "Energies are from the Fermi level, and states are counted down to −17 eV. A shell may have gaps between its marks, so its centre is a mean and needn't be a level. Weight in a distant band can pull a mark far out, and the centre too.", "Densities of states are of both spins, and are converged to about 5%, except beside narrow peaks and in dips. Those at the Fermi level are averaged over about 0.1 eV, so beside a steep edge they take in its tail.", "The rest of the states lies in shells that aren't named, such as most elements' outer s, or in no orbital, as between the atoms. Most metals' empty p shells aren't projected on, so their neighbours' counts and shares take in part of that weight.", "The d shell of Y is wide enough to take in part of the neighbours' states, so its weight in the filled states and at the Fermi level can be too high."], "values": {"filled_shells": {"Y 4d": {"electrons_per_atom": 2.0, "centre_eV": -3.16, "lower_mark_eV": -8.8, "upper_mark_eV": -0.5}, "C 2p": {"electrons_per_atom": 3.2, "centre_eV": -4.19, "lower_mark_eV": -8.7, "upper_mark_eV": -0.8}, "P 3p": {"electrons_per_atom": 3.9, "centre_eV": -3.16, "lower_mark_eV": -4.4, "upper_mark_eV": -2.1}}, "states_at_the_fermi_level_per_eV_per_atom": 0.19, "mean_states_per_eV_per_atom_in_ranges_from_the_fermi_level": {"−1.5 to 0 eV": 0.33, "−0.3 to 0 eV": 0.26, "0 to 0.3 eV": 0.26, "0 to 1.5 eV": 0.41}, "shares_at_the_fermi_level_percent": {"Y 4d": 64, "C 2p": 21, "P 3p": 7, "the rest": 7}, "states_at_the_fermi_level_per_eV_per_atom_of_its_element": {"Y 4d": 0.24, "C 2p": 0.16, "P 3p": 0.055}}, "structure": {"cell": {"a": 8.425, "b": 8.39, "c": 8.582, "alpha": 90.07, "beta": 89.93, "gamma": 90.24}, "sites": [["Y", "1a", 0, 0, 0], ["Y", "1a", 0.0104, 0.098, 0.4317], ["Y", "1a", 0.1283, 0.3316, 0.7684], ["Y", "1a", 0.1432, 0.7499, 0.6785], ["Y", "1a", 0.2154, 0.3536, 0.1402], ["Y", "1a", 0.2374, 0.7288, 0.249], ["Y", "1a", 0.3694, 0.9872, 0.911], ["Y", "1a", 0.3855, 0.0788, 0.5415], ["Y", "1a", 0.4658, 0.6196, 0.9151], ["Y", "1a", 0.4998, 0.511, 0.5393], ["Y", "1a", 0.6116, 0.8545, 0.2869], ["Y", "1a", 0.6503, 0.2383, 0.1407], ["Y", "1a", 0.7327, 0.854, 0.6589], ["Y", "1a", 0.7627, 0.2317, 0.7704], ["Y", "1a", 0.8794, 0.4742, 0.3949], ["Y", "1a", 0.8979, 0.5943, 0.021], ["C", "1a", 0.1485, 0.0426, 0.6907], ["C", "1a", 0.1803, 0.7576, 0.9652], ["C", "1a", 0.1824, 0.5889, 0.9847], ["C", "1a", 0.4402, 0.7739, 0.6779], ["C", "1a", 0.4717, 0.7979, 0.5176], ["C", "1a", 0.9272, 0.2864, 0.0075], ["C", "1a", 0.9276, 0.3269, 0.1658], ["C", "1a", 0.981, 0.0462, 0.7102], ["P", "1a", 0.1944, 0.4278, 0.4651], ["P", "1a", 0.3092, 0.0518, 0.2252], ["P", "1a", 0.4488, 0.3003, 0.8386], ["P", "1a", 0.5593, 0.5416, 0.2144], ["P", "1a", 0.6875, 0.1737, 0.4579], ["P", "1a", 0.6858, 0.9244, 0.9754], ["P", "1a", 0.826, 0.5506, 0.7088], ["P", "1a", 0.9326, 0.7974, 0.3359]], "relaxed_in": "r²SCAN", "starting_structure": "a guess, made by putting other elements into another crystal's structure, and relaxing or resizing it with learned potentials"}, "ground_state": {"method": "r²SCAN", "program": "our DFT code", "energy_above_hull_meV_per_atom": 74, "magnetic_order": "none"}, "notes_on_the_results": {"notes": ["Within 1.5 eV of the Fermi level the density of states, per eV and atom and averaged over about 0.1 eV, is highest (0.56) at −1.00 eV. It stays above half of that from −1.23 to −0.23 eV. Unaveraged, it is under 0.002, as in a gap or a very light band, from about −1.70 to −1.25 eV."]}, "run_times": {"this_property": ["Our DFT code, r²SCAN single point with density of states (32 atoms, 100 k-points, 8×8×8 k-mesh for the density of states): 17 min on 16 vCPUs (Intel Xeon)."]}}